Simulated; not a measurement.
{"material": "Pnma Na₂S₅(110) on P6₃/mmc InGaO₃(0001)", "family": "junctions of semiconductors and insulators", "design": {"substrate": "InGaO3", "film": "Na2S5", "fit": 1}, "method": "One abrupt interface between two stoichiometric slabs in vacuum, at 0 K, with the film strained to the substrate. Indices are on the axes of each space group's standard setting. Each crystal was relaxed beforehand in r²SCAN+rVV10 in VASP. The learned potential PET-MAD ranked its faces and endings, and with D3 chose the arrangement, and but for magnetic metals and some other magnets set the film's thinning and inner displacements and each slab's far face, which DFT holds as they are. r²SCAN+rVV10 in our DFT code (PAW, 480 eV, dipole correction) relaxed up to 6 Å on each side of the interface, and the same atoms of each slab alone, for up to three pairs of endings. The values are those of the pair with the highest work of separation less the cost of its two cuts, which is the potential's less what the bare slabs gain in DFT. Band edges are those of the unstrained bulk crystals in HSE06, plus any spin–orbit shift from r²SCAN in VASP, lined up by the atoms' potentials in each slab's middle, and followed to the interface along any field there.", "check_against_measurements": {"summary": "The valence offsets were compared with published measurements on 103 pairs, whatever face was measured, and the conduction offsets on 40, many of them derived from measured gaps. They were 0.91 and 0.93 eV off (root mean square). Half of the valence offsets were within 0.38 eV, but 19 missed by over 1 eV, and the worst by 3.9 eV. Sorted afterwards, those with a face that is said to be made neutral by a partly filled plane, or with a warning of a field, did no better than predicting no change, and those with a gap of over 6 eV were about 1.2 eV off. The work and the dipole are unchecked. About a fifth of the library was added after this comparison: most of its magnets, ordered alloys and semimetals, every crystal of over 24 atoms, and those with Pr, Nd or a noble gas.", "properties": {"valence offset": {"bar": "missed, with a mean error in a change of 0.92 eV, against a bar of 0.35 and 1.76 for predicting no change", "least_change_taken_as_resolved": "0.95 eV"}, "conduction offset": {"bar": "missed, with a mean error in a change of 0.70 eV, against a bar of 0.35 and 1.42 for predicting no change", "least_change_taken_as_resolved": "0.95 eV"}}}, "warnings": ["Only those faces of Na₂S₅ that have small cells were tried, so it may have one of lower energy.", "Nothing tests how far the two crystals would react in time, or whether this interface could be grown. Other faces, endings or oxygen contents can give very different values."], "caution": "Some of these results are doubtful; see the notes after them.", "substrate": {"formula": "InGaO3", "space_group": "P6_3/mmc", "lattice_lengths_A": [3.322, 3.322, 12.027], "face": "(0001)", "cells_in_the_ending": 2, "outer_planes_before_relaxing": "GaO, O₂ at 2.0 Å", "on_the_relaxed_bare_face": "each element's outermost atom lies at a depth of 0.0 Å for O, 0.7 Å for Ga and 3.5 Å for In", "hse06_gap_eV": 3.3, "r2scan_rvv10_gap_without_spin_orbit_coupling_eV": 2.19, "spin_orbit_coupling_included": true, "bare_ionisation_energy_eV": 8.0, "bare_electron_affinity_eV": 4.71}, "film": {"formula": "Na2S5", "space_group": "Pnma", "lattice_lengths_A": [7.573, 14.385, 5.74], "face": "(110)", "cells_in_the_ending": 1, "outer_planes_before_relaxing": "NaS, S at 0.9 Å, S₃ at 1.5 Å, Na₂ at 2.2 Å (the cut goes through a plane of NaS₂, and leaves it partly filled, with NaS)", "on_the_relaxed_bare_face": "each element's outermost atom lies at a depth of 0.0 Å for S and 0.3 Å for Na", "note": "The lattice lengths are the unstrained crystal's, and the bare levels the strained film's.", "hse06_gap_eV": 2.78, "r2scan_rvv10_gap_without_spin_orbit_coupling_eV": 1.96, "spin_orbit_coupling_included": false, "bare_ionisation_energy_eV": 5.12, "bare_electron_affinity_eV": 2.34}, "fit": "1 cell of Na₂S₅(110) on 10 of InGaO₃(0001), with [001] along [01-10], in 95.5 Å² and 234 atoms; the film is strained by +2.2% and +0.2% in the plane and −0.7% along its normal", "values": {"valence_offset_eV": 2.64, "conduction_offset_eV": 2.13, "work_of_separation_J_per_m2": 0.59, "shortest_distance_across_A": 2.27, "interface_dipole_eV": -0.24, "alignment": "staggered (type II), with the lower conduction edge in InGaO₃ and the higher valence edge in Na₂S₅"}, "standard_errors": {}, "definitions": {"valence_offset_eV": "The film's valence edge less the substrate's.", "conduction_offset_eV": "The film's conduction edge less the substrate's.", "work_of_separation_J_per_m2": "The energy to part the interface into two relaxed slabs, with the film still strained.", "shortest_distance_across_A": "The shortest distance between an atom of the substrate and one of the film.", "interface_dipole_eV": "How far joining raises the film's levels against the substrate's, from where a common vacuum level puts them."}, "search": ["the learned potential PET-MAD, with D3's dispersion, relaxed 32 placings, and has a work of separation of 0.61 J/m² for this one", "InGaO₃(0001) is made neutral by a partly filled outer plane, and ends, before relaxing and in 2 cells of its face, in GaO, O₂ at 2.0 Å", "Na₂S₅ ends, before relaxing and in one cell of its face, in NaS, S at 0.9 Å, S₃ at 1.5 Å, Na₂ at 2.2 Å (the cut goes through a plane of NaS₂, and leaves it partly filled, with NaS)"], "other_endings": [], "bonding": "shortest distance across 2.27 Å (Na–O, the film's atom first); contacts within 1.17 times their covalent radii and 0.7 Å of both atoms' shortest: Na–O 5.2 per nm² at 2.27–2.47 Å, S–Ga 3.1 per nm² at 2.34–2.63 Å, Na–Ga 1.0 per nm² at 2.85 Å", "structure": {"cell_A": [[-4.982, -2.877, 0.0], [8.304, -14.383, 0.0], [0.0, 0.0, 53.76]], "symbols": "Ga O O O In In O O Ga O Ga O O O In In O O Ga O Ga O O O In In O O O Ga Ga O O O In In O O Ga O Ga O O O In In O O Ga O Ga O O O In In O O O Ga Ga O O O In In O O Ga O Ga O O O In In O O Ga O Ga O O O In In O O O Ga Ga O O O In In O O Ga O Ga O O O In In O O Ga O Ga O O O In In O O O Ga Ga O O O In In O O Ga O Ga O O O In In O O Ga O Ga O O O In In O O O Ga S Na S S S S Na Na S S S S S Na Na S S S S S Na Na S S S S S Na Na S S S S S Na Na S S S S S Na Na S S S S S Na Na S S S S S Na Na S S S S S Na Na S S S S S Na Na S S S S S Na Na S S S S Na S", "substrate_atoms": 150, "positions_from_the_learned_potential_A": [[3.69, -13.21, 7.54], [2.93, -11.74, 6.84], [4.94, -10.57, 9.41], [3.36, -13.4, 9.33], [6.6, -11.53, 10.36], [3.35, -11.49, 10.52], [3.31, -9.59, 11.53], [1.67, -12.46, 11.45], [3.32, -9.59, 13.45], [1.66, -14.38, 13.45], [1.66, -12.46, 13.45], [3.32, -11.51, 13.45], [3.32, -9.59, 15.4], [1.66, -12.46, 15.4], [1.66, -14.38, 16.45], [3.32, -11.51, 16.45], [4.98, -10.55, 17.5], [3.32, -13.42, 17.5], [4.98, -10.55, 19.46], [1.66, -14.38, 19.46], [3.32, -13.42, 19.46], [3.32, -11.51, 19.46], [4.98, -10.57, 21.39], [3.27, -13.41, 21.44], [6.6, -11.5, 22.47], [3.3, -11.46, 22.56], [3.33, -9.51, 23.5], [1.53, -12.47, 23.62], [1.88, -14.5, 25.61], [1.03, -12.74, 25.43], [2.03, -10.34, 7.54], [1.26, -8.86, 6.84], [3.28, -7.69, 9.41], [1.7, -10.52, 9.33], [4.94, -8.65, 10.36], [1.69, -8.61, 10.52], [1.65, -6.72, 11.53], [0.01, -9.58, 11.45], [1.66, -6.71, 13.45], [-0.0, -11.51, 13.45], [-0.0, -9.59, 13.45], [1.66, -8.63, 13.45], [1.66, -6.71, 15.4], [-0.0, -9.59, 15.4], [-0.0, -11.51, 16.45], [1.66, -8.63, 16.45], [3.32, -7.67, 17.5], [1.66, -10.55, 17.5], [3.32, -7.67, 19.46], [-0.0, -11.51, 19.46], [1.66, -10.55, 19.46], [1.66, -8.63, 19.46], [3.29, -7.68, 21.36], [1.64, -10.55, 21.45], [4.94, -8.66, 22.34], [1.68, -8.64, 22.54], [1.86, -6.73, 23.61], [-0.14, -9.62, 23.5], [4.67, -8.51, 25.93], [3.84, -7.22, 24.99], [0.37, -7.46, 7.54], [-0.4, -5.99, 6.84], [1.62, -4.82, 9.41], [0.04, -7.65, 9.33], [3.28, -5.78, 10.36], [0.03, -5.73, 10.52], [-0.01, -3.84, 11.53], [-1.65, -6.7, 11.45], [-0.0, -3.84, 13.45], [-1.66, -8.63, 13.45], [-1.66, -6.71, 13.45], [-0.0, -5.75, 13.45], [-0.0, -3.84, 15.4], [-1.66, -6.71, 15.4], [-1.66, -8.63, 16.45], [-0.0, -5.75, 16.45], [1.66, -4.79, 17.5], [-0.0, -7.67, 17.5], [1.66, -4.79, 19.46], [-1.66, -8.63, 19.46], [-0.0, -7.67, 19.46], [-0.0, -5.75, 19.46], [1.64, -4.79, 21.4], [0.04, -7.63, 21.47], [3.31, -5.76, 22.28], [0.07, -5.78, 22.62], [0.01, -3.84, 23.48], [-1.7, -6.77, 23.59], [-1.57, -8.61, 26.0], [-2.26, -7.09, 25.33], [-1.29, -4.58, 7.54], [-2.06, -3.11, 6.84], [-0.04, -1.94, 9.41], [-1.62, -4.77, 9.33], [1.62, -2.9, 10.36], [-1.63, -2.86, 10.52], [6.63, -15.35, 11.53], [-3.31, -3.83, 11.45], [-1.66, -0.96, 13.45], [-3.32, -5.75, 13.45], [-3.32, -3.84, 13.45], [-1.66, -2.88, 13.45], [-1.66, -0.96, 15.4], [-3.32, -3.84, 15.4], [-3.32, -5.75, 16.45], [-1.66, -2.88, 16.45], [-0.0, -1.92, 17.5], [-1.66, -4.79, 17.5], [-0.0, -1.92, 19.46], [-3.32, -5.75, 19.46], [-1.66, -4.79, 19.46], [-1.66, -2.88, 19.46], [-0.03, -1.87, 21.45], [-1.68, -4.88, 21.44], [1.63, -2.9, 22.46], [-1.61, -2.99, 22.44], [6.67, -14.71, 23.81], [-3.29, -3.83, 23.58], [-3.3, -5.78, 25.9], [-3.43, -3.98, 25.46], [-2.95, -1.71, 7.54], [4.59, -14.62, 6.84], [6.6, -13.45, 9.41], [5.03, -16.27, 9.33], [8.26, -14.41, 10.36], [5.01, -14.36, 10.52], [4.97, -12.47, 11.53], [3.33, -15.33, 11.45], [4.98, -12.46, 13.45], [0.0, 0.0, 13.45], [3.32, -15.34, 13.45], [4.98, -14.38, 13.45], [4.98, -12.46, 15.4], [3.32, -15.34, 15.4], [0.0, 0.0, 16.45], [4.98, -14.38, 16.45], [6.64, -13.42, 17.5], [4.98, -16.3, 17.5], [6.64, -13.42, 19.46], [0.0, 0.0, 19.46], [4.98, -16.3, 19.46], [4.98, -14.38, 19.46], [6.68, -13.41, 21.37], [-3.2, -1.91, 21.48], [3.35, -17.22, 22.38], [5.01, -14.3, 22.39], [4.93, -12.47, 23.48], [3.38, -15.38, 23.51], [-4.76, -2.82, 25.99], [7.36, -13.32, 24.97], [1.92, -14.3, 46.92], [4.1, -11.13, 46.61], [5.97, -13.01, 46.01], [2.02, -12.71, 45.56], [-1.45, -8.14, 45.47], [0.26, -11.56, 45.59], [1.14, -8.78, 44.62], [7.78, -14.58, 44.54], [2.15, -6.05, 44.2], [3.91, -9.58, 44.28], [0.44, -4.84, 44.18], [3.9, -14.9, 43.63], [-3.46, -4.58, 43.51], [5.0, -12.16, 43.44], [-1.45, -6.64, 42.93], [5.74, -14.98, 42.72], [0.62, -3.36, 42.71], [2.51, -14.35, 42.19], [0.14, -8.94, 42.08], [2.39, -12.27, 42.09], [4.5, -8.84, 41.49], [-2.09, -3.12, 41.46], [1.67, -8.26, 40.87], [3.86, -11.6, 40.81], [1.55, -6.2, 40.75], [3.47, -17.17, 40.31], [-1.72, -5.61, 40.19], [5.53, -13.86, 40.17], [-0.9, -8.45, 39.45], [-0.73, -1.56, 39.44], [0.14, -5.71, 39.3], [3.72, -15.71, 38.87], [0.21, -11.0, 38.81], [1.96, -14.59, 38.77], [2.93, -11.83, 38.14], [1.26, -3.2, 38.15], [3.88, -9.07, 37.53], [5.64, -12.66, 37.48], [2.13, -7.94, 37.43], [-2.6, -3.58, 36.99], [-1.73, -7.71, 36.85], [6.75, -15.21, 36.84], [0.3, -9.8, 36.12], [-0.74, -3.64, 36.11], [2.36, -6.48, 35.98], [-4.01, -3.07, 35.55], [1.98, -12.06, 35.48], [4.18, -15.38, 35.42], [6.32, -11.95, 34.82], [-0.33, -6.19, 34.82], [3.47, -11.39, 34.22], [5.67, -14.72, 34.15], [3.35, -9.32, 34.09], [-3.03, -5.91, 33.66], [0.08, -8.73, 33.53], [-0.97, -2.6, 33.52], [0.9, -11.58, 32.79], [1.07, -4.68, 32.79], [1.94, -8.83, 32.65], [-2.78, -4.45, 32.21], [2.01, -14.12, 32.15], [-4.55, -3.36, 32.05], [4.73, -15.0, 31.56], [3.02, -6.34, 31.41], [5.53, -12.23, 31.12], [-0.85, -1.45, 30.76], [3.87, -10.98, 30.96], [-0.87, -6.7, 30.12], [0.07, -10.82, 30.14], [0.27, -4.05, 30.06], [2.1, -12.81, 29.31], [0.98, -6.94, 29.28], [4.07, -9.61, 29.42], [-2.24, -6.18, 28.63], [3.77, -15.09, 29.02], [-2.36, -4.05, 28.5], [-0.19, -0.35, 28.16], [0.06, -9.3, 27.7], [5.28, -14.32, 27.87], [-1.55, -3.35, 26.78], [5.19, -12.26, 28.08], [2.23, -11.28, 26.81], [4.16, -13.98, 25.22], [4.22, -11.56, 26.38]], "relaxed_positions_A": [[3.69, -13.21, 7.54], [2.93, -11.74, 6.84], [4.94, -10.57, 9.41], [3.36, -13.4, 9.33], [6.6, -11.53, 10.36], [3.35, -11.49, 10.52], [3.31, -9.59, 11.53], [1.67, -12.46, 11.45], [3.32, -9.59, 13.45], [1.66, -14.38, 13.45], [1.66, -12.46, 13.45], [3.32, -11.51, 13.45], [3.32, -9.59, 15.4], [1.66, -12.46, 15.4], [1.66, -14.38, 16.45], [3.32, -11.51, 16.45], [4.98, -10.55, 17.5], [3.32, -13.42, 17.5], [4.98, -10.55, 19.46], [1.66, -14.38, 19.46], [3.32, -13.42, 19.46], [3.32, -11.51, 19.46], [4.99, -10.58, 21.38], [3.25, -13.44, 21.42], [6.59, -11.51, 22.51], [3.3, -11.5, 22.52], [3.35, -9.6, 23.46], [1.52, -12.47, 23.61], [1.8, -14.51, 25.5], [0.92, -12.7, 25.41], [2.03, -10.34, 7.54], [1.26, -8.86, 6.84], [3.28, -7.69, 9.41], [1.7, -10.52, 9.33], [4.94, -8.65, 10.36], [1.69, -8.61, 10.52], [1.65, -6.72, 11.53], [0.01, -9.58, 11.45], [1.66, -6.71, 13.45], [0.0, -11.51, 13.45], [0.0, -9.59, 13.45], [1.66, -8.63, 13.45], [1.66, -6.71, 15.4], [0.0, -9.59, 15.4], [0.0, -11.51, 16.45], [1.66, -8.63, 16.45], [3.32, -7.67, 17.5], [1.66, -10.55, 17.5], [3.32, -7.67, 19.46], [0.0, -11.51, 19.46], [1.66, -10.55, 19.46], [1.66, -8.63, 19.46], [3.28, -7.67, 21.35], [1.63, -10.56, 21.42], [4.94, -8.67, 22.36], [1.69, -8.68, 22.59], [2.07, -6.85, 23.75], [-0.1, -9.61, 23.48], [4.56, -8.48, 25.82], [3.68, -7.17, 24.92], [0.37, -7.46, 7.54], [-0.4, -5.99, 6.84], [1.62, -4.82, 9.41], [0.04, -7.65, 9.33], [3.28, -5.78, 10.36], [0.03, -5.73, 10.52], [-0.01, -3.84, 11.53], [-1.65, -6.7, 11.45], [0.0, -3.84, 13.45], [-1.66, -8.63, 13.45], [-1.66, -6.71, 13.45], [0.0, -5.75, 13.45], [0.0, -3.84, 15.4], [-1.66, -6.71, 15.4], [-1.66, -8.63, 16.45], [0.0, -5.75, 16.45], [1.66, -4.79, 17.5], [0.0, -7.67, 17.5], [1.66, -4.79, 19.46], [-1.66, -8.63, 19.46], [0.0, -7.67, 19.46], [0.0, -5.75, 19.46], [1.66, -4.82, 21.43], [0.08, -7.61, 21.48], [3.35, -5.77, 22.3], [0.01, -5.75, 22.54], [0.0, -3.87, 23.47], [-1.67, -6.76, 23.59], [-1.48, -8.53, 26.0], [-2.19, -7.02, 25.38], [-1.29, -4.58, 7.54], [-2.06, -3.11, 6.84], [-0.04, -1.94, 9.41], [-1.62, -4.77, 9.33], [1.62, -2.9, 10.36], [-1.63, -2.86, 10.52], [6.63, -15.35, 11.53], [-3.31, -3.83, 11.45], [-1.66, -0.96, 13.45], [-3.32, -5.75, 13.45], [-3.32, -3.84, 13.45], [-1.66, -2.88, 13.45], [-1.66, -0.96, 15.4], [-3.32, -3.84, 15.4], [-3.32, -5.75, 16.45], [-1.66, -2.88, 16.45], [0.0, -1.92, 17.5], [-1.66, -4.79, 17.5], [0.0, -1.92, 19.46], [-3.32, -5.75, 19.46], [-1.66, -4.79, 19.46], [-1.66, -2.88, 19.46], [-0.02, -1.89, 21.45], [-1.7, -4.85, 21.43], [1.64, -2.89, 22.52], [-1.62, -2.94, 22.48], [6.68, -14.78, 23.77], [-3.28, -3.8, 23.57], [-3.3, -5.73, 25.79], [-3.4, -3.91, 25.46], [-2.95, -1.71, 7.54], [4.59, -14.62, 6.84], [6.6, -13.45, 9.41], [5.03, -16.27, 9.33], [8.26, -14.41, 10.36], [5.01, -14.36, 10.52], [4.97, -12.47, 11.53], [3.33, -15.33, 11.45], [4.98, -12.46, 13.45], [0.0, 0.0, 13.45], [3.32, -15.34, 13.45], [4.98, -14.38, 13.45], [4.98, -12.46, 15.4], [3.32, -15.34, 15.4], [0.0, 0.0, 16.45], [4.98, -14.38, 16.45], [6.64, -13.42, 17.5], [4.98, -16.3, 17.5], [6.64, -13.42, 19.46], [0.0, 0.0, 19.46], [4.98, -16.3, 19.46], [4.98, -14.38, 19.46], [6.68, -13.41, 21.36], [-3.21, -1.91, 21.45], [3.35, -17.23, 22.37], [5.0, -14.33, 22.39], [4.92, -12.51, 23.47], [3.37, -15.39, 23.5], [-4.79, -2.83, 25.96], [7.32, -13.34, 24.96], [1.9, -14.25, 46.89], [4.08, -11.09, 46.58], [5.95, -12.97, 45.98], [2.0, -12.67, 45.54], [-1.48, -8.09, 45.44], [0.23, -11.52, 45.57], [1.11, -8.74, 44.6], [7.76, -14.54, 44.52], [2.13, -6.01, 44.18], [3.89, -9.54, 44.25], [0.41, -4.8, 44.15], [3.88, -14.86, 43.61], [-3.49, -4.54, 43.49], [4.98, -12.12, 43.41], [-1.48, -6.59, 42.9], [5.72, -14.94, 42.69], [0.59, -3.32, 42.69], [2.48, -14.3, 42.16], [0.11, -8.89, 42.06], [2.36, -12.22, 42.06], [4.48, -8.79, 41.47], [-2.11, -3.08, 41.43], [1.64, -8.22, 40.85], [3.84, -11.56, 40.79], [1.52, -6.16, 40.73], [3.45, -17.13, 40.29], [-1.75, -5.57, 40.16], [5.51, -13.81, 40.15], [-0.93, -8.41, 39.42], [-0.75, -1.52, 39.42], [0.11, -5.66, 39.28], [3.69, -15.67, 38.84], [0.19, -10.96, 38.78], [1.93, -14.55, 38.74], [2.9, -11.79, 38.12], [1.23, -3.16, 38.13], [3.85, -9.02, 37.51], [5.61, -12.61, 37.45], [2.1, -7.9, 37.4], [-2.63, -3.53, 36.97], [-1.76, -7.67, 36.83], [6.72, -15.17, 36.82], [0.28, -9.76, 36.1], [-0.76, -3.6, 36.09], [2.33, -6.44, 35.95], [-4.04, -3.03, 35.53], [1.96, -12.01, 35.45], [4.15, -15.34, 35.4], [6.29, -11.91, 34.79], [-0.36, -6.15, 34.8], [3.44, -11.34, 34.19], [5.64, -14.68, 34.13], [3.32, -9.28, 34.07], [-3.05, -5.87, 33.63], [0.05, -8.69, 33.51], [-0.99, -2.55, 33.49], [0.87, -11.53, 32.77], [1.05, -4.64, 32.76], [1.91, -8.78, 32.62], [-2.81, -4.4, 32.18], [1.99, -14.08, 32.12], [-4.59, -3.34, 32.02], [4.7, -14.97, 31.5], [3.02, -6.33, 31.4], [5.53, -12.18, 31.04], [-0.87, -1.47, 30.72], [3.86, -10.94, 30.92], [-0.88, -6.7, 30.04], [0.07, -10.77, 30.11], [0.31, -4.03, 30.08], [2.13, -12.82, 29.36], [0.99, -6.87, 29.23], [4.07, -9.57, 29.38], [-2.24, -6.15, 28.58], [3.79, -15.11, 28.92], [-2.34, -4.02, 28.5], [-0.23, -0.41, 28.15], [0.09, -9.28, 27.63], [5.3, -14.28, 27.81], [-1.54, -3.3, 26.74], [5.12, -12.24, 28.04], [2.15, -11.29, 26.81], [4.06, -13.97, 25.27], [4.14, -11.53, 26.34]], "largest_force_eV_per_A": 0.021}, "notes_on_the_results": {"warnings": ["InGaO₃'s bare levels, and so the dipole, are those of its partly filled plane, and may be far from a real surface's. So may the line-up, where the crystals hardly bond.", "The slab of Na₂S₅ carries a field, by which its levels are put 0.14 eV higher at the interface than in its middle. The values are less sure for that.", "Na₂S₅'s bare levels, and so the dipole, are those of its partly filled plane, and may be far from a real surface's. So may the line-up, where the crystals hardly bond.", "The joined cell has rearranged, moving an atom of Ga in InGaO₃ by 1.5 Å and an atom of Na in Na₂S₅ by 1.8 Å, and another search could end elsewhere."]}, "run_times": ["structure search with the learned potential PET-MAD and D3 (234 atoms): 750 s on 16 vCPUs (AMD EPYC).", "r²SCAN+rVV10 potentials and edges of a bulk crystal in our DFT code, 2 runs (10 to 28 atoms): 6 to 12 s each on 16 vCPUs (AMD EPYC).", "HSE06 band edges of a bulk crystal in our DFT code (10 atoms): 8 s on 16 vCPUs (AMD EPYC).", "HSE06 band edges of a bulk crystal in our DFT code (28 atoms): 9 s on 60 vCPUs (AMD EPYC).", "r²SCAN+rVV10 relaxation of a slab in our DFT code, 3 runs (84 to 234 atoms): 69 to 737 s each on 16 vCPUs (AMD EPYC).", "r²SCAN+rVV10 single point of a slab in our DFT code, 3 runs (84 to 234 atoms): 53 to 420 s each on 16 vCPUs (AMD EPYC, Intel Xeon)."]}